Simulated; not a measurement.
{"series": "Adsorption of AlCl3 on GaN(0001)", "what_changes": "how the surface is ended", "about": "These values are gathered from the members' own records, and the series may have further members that aren't given here. A pair of members is compared in the methods that have both. The methods disagree on it if two put it in opposite orders, each by more than any stated margin, and it's otherwise too close to tell if one is within that margin. Signs are counted likewise. A percentage is null where the mean size is within the margin. Agreement between methods doesn't show that they're right.", "quantities": [{"quantity": "adsorption energy, in eV", "methods_and_checks": ["Plane-wave PAW DFT, with one adsorbate in a periodic slab's cell. A learned potential proposed the poses, r²SCAN+rVV10 relaxed the best, and the other functionals took its lowest structure, which they relaxed again on metals and left as it was elsewhere, so another form may be lower in them. Each value is for the lowest structure found in which the adsorbate stays whole, counted from the clean slab and the free adsorbate, and is negative for binding. A member that reacted in every start, or in effect in its lowest structure, is missing. Reactions weren't searched for and no barrier was calculated, so a member with no remark on a lower product may be only metastable too. Members can also differ in their cell, as each one's coverage shows, and unlike surfaces in their slab's thickness and in how fully they're ended."], "members": [{"member": "GaN(0001), with three Cl for every four top Ga atoms", "note": "1.0 per nm²; Al bonded to the surface's Cl at 2.54 Å; counted from the monomer, though its vapour can be largely dimers; its class is unchecked against measurements", "r²SCAN+rVV10": -0.58, "rev-vdW-DF2": -0.49, "RPBE-D3": -0.41, "HSE06-D3": -0.7, "ωB97M-V": -0.6}, {"member": "GaN(0001), with three F for every four top Ga atoms", "note": "1.0 per nm²; Al bonded to the surface's F at 1.72 Å, with 6 Ga–F bonds of the slab opened; counted from the monomer, though its vapour can be largely dimers; the search also met a lower product of a reaction, at -3.83 eV in r²SCAN+rVV10; its class is unchecked against measurements", "r²SCAN+rVV10": -3.06, "rev-vdW-DF2": -2.59, "RPBE-D3": -2.53, "HSE06-D3": -3.25, "ωB97M-V": -3.0}, {"member": "GaN(0001), with H on three in four of the top Ga atoms", "note": "1.0 per nm²; Cl bonded to the surface's Ga at 2.30 Å, with 1 Al–Cl bond much stretched; counted from the monomer, though its vapour can be largely dimers; its class is unchecked against measurements; its own record has a doubt", "r²SCAN+rVV10": -2.35, "rev-vdW-DF2": -2.0, "RPBE-D3": -1.97, "HSE06-D3": -2.57, "ωB97M-V": -2.29}, {"member": "GaN(0001), with NH₂ on three in four of the top Ga atoms and NH₃ on the rest", "note": "1.0 per nm²; Al bonded to the surface's N at 1.96 Å, hydrogen-bonded; counted from the monomer, though its vapour can be largely dimers; its class is unchecked against measurements", "r²SCAN+rVV10": -1.91, "rev-vdW-DF2": -1.65, "RPBE-D3": -1.72, "HSE06-D3": -2.04, "ωB97M-V": -1.88}, {"member": "GaN(0001), with OH on three in four of the top Ga atoms and H₂O on the rest", "note": "1.0 per nm²; Al bonded to the surface's O at 1.93 Å, hydrogen-bonded, with 1 O–H bond of the slab opened; counted from a metastable form of the clean slab; counted from the monomer, though its vapour can be largely dimers; its class is unchecked against measurements", "r²SCAN+rVV10": -2.95, "rev-vdW-DF2": -2.54, "RPBE-D3": -2.22, "HSE06-D3": -3.05, "ωB97M-V": -2.93}], "agreement": {"margin": 0.05, "all methods": {"on_each_member's_sign": {"agree": 5, "disagree": 0}, "on_each_pair's_order": {"agree": 9, "disagree": 0, "too_close_to_tell": 1}}, "rev-vdW-DF2 against r²SCAN+rVV10": {"on_each_member's_sign": {"agree": 5, "disagree": 0}, "on_each_pair's_order": {"agree": 9, "disagree": 0, "too_close_to_tell": 1}, "mean_difference": 0.316, "mean_absolute_difference_as_percent_of_the_mean_size": 14.6, "mean_absolute_difference_in_changes_between_members_as_percent_of_their_mean_size": 15.2}, "RPBE-D3 against r²SCAN+rVV10": {"on_each_member's_sign": {"agree": 5, "disagree": 0}, "on_each_pair's_order": {"agree": 10, "disagree": 0}, "mean_difference": 0.4, "mean_absolute_difference_as_percent_of_the_mean_size": 18.4, "mean_absolute_difference_in_changes_between_members_as_percent_of_their_mean_size": 24.3}, "HSE06-D3 against r²SCAN+rVV10": {"on_each_member's_sign": {"agree": 5, "disagree": 0}, "on_each_pair's_order": {"agree": 10, "disagree": 0}, "mean_difference": -0.152, "mean_absolute_difference_as_percent_of_the_mean_size": 7.0, "mean_absolute_difference_in_changes_between_members_as_percent_of_their_mean_size": 5.2}, "ωB97M-V against r²SCAN+rVV10": {"on_each_member's_sign": {"agree": 5, "disagree": 0}, "on_each_pair's_order": {"agree": 10, "disagree": 0}, "mean_difference": 0.03, "mean_absolute_difference_as_percent_of_the_mean_size": 1.8, "mean_absolute_difference_in_changes_between_members_as_percent_of_their_mean_size": 3.3}}}]}